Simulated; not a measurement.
{"series": "Thermal ALD from Co(CO)3(NO) and SiH3CH3", "what_changes": "the film or its face", "about": "These values are gathered from the members' own records, and the series may have further members that aren't given here. A pair of members is compared in the methods that have both. The methods disagree on it if two put it in opposite orders, each by more than any stated margin, and it's otherwise too close to tell if one is within that margin. Signs are counted likewise. A percentage is null where the mean size is within the margin. Agreement between methods doesn't show that they're right.", "quantities": [{"quantity": "the width of the film's window of self-limited growth up to 400 °C, in K (25 for each temperature in it)", "methods_and_checks": ["Our own mean-field simulations of thermal ALD on one face of the film, every 25 °C from 50 to 650 °C, with rate constants from plane-wave DFT: rev-vdW-DF2's structures and vibrations, and each functional's single points. Doses are 10 Pa of the precursor for 2 s and 100 Pa of each co-reactant for 10 s. optB88-vdW is close kin to rev-vdW-DF2, and RPBE has no dispersion, which can give a molecule a false barrier to landing. The model has only the film's own surface and buries free carbon only where a quantity says so, so it can miss the decomposition that ends a real window. It assumes that by-products never return, so that an uphill cycle can run, that a dose of Si or B limits itself, and that just one layer of a compound film can react in a cycle, and mixes freely. It also assumes that H and a co-reactant's own species don't crowd the precursor's, though in DFT's layers they do. Many windows rest on that, so a note gives rev-vdW-DF2's value with shared crowding where it differs. Each cycle has its own list of steps, whose choice can change a carbon-bearing precursor's growth hundreds of times, and decide whether there is any. A full layer can jam, since a step's products need their whole size in it, which can give a false lack of growth. Growth can be very sensitive to those sizes: making one residue 7% smaller cut one cycle's a hundredfold, and giving fragments that differ only in H their own sizes, in place of one, moved some onsets by over 200 K, in several functionals alike. Growth counts as the film's where it's near its composition, the precursor doesn't go on depositing with its residues, and no one foreign solid stays favoured, with over one atom a nm² of its foreign elements on the face, through all the doses (in unlimited growth, the precursor's) of the last cycle, or of most of the last ones where they swing. One usually is after some dose, so a real film may be impure. Growth doesn't count as self-limited where a longer dose of the precursor, or of a co-reactant with Al or Zn, was found to raise the deposit steeply, to several layers. All four functionals put every checked deposition from a halide, a carbonyl or RuO4 too far uphill, by about half of its enthalpy's mean size, so a lack of growth, or etching, may be false even where they agree. This model missed our pass mark against published processes (70% of each outcome right, and temperatures within 50 K, better than guessing their median and 75% in order). So did an earlier version, whose cases guided its changes. It ran at its own doses, on flat faces, and is fitted to no case, but wasn't built blind to any. Growth counted, self-limited or not, at any temperature that the paper tried, unless one foreign solid stayed favoured. The figures are rev-vdW-DF2's. Its new cases are too few for a pass. Of 6 processes that grew the metal, it grew it in 3, but all of those are just old cases with one more dose. In 6 that grew an oxide or a nitride, it grew no metal, but nothing else either. For 7 precursors, its temperatures of decomposition were a mean 219 K from the published ones (42% of the absolute temperature; +162 K with its sign), or 120 K (23%; +40 K) if their carbon can become graphite, against 85 K for guessing their median. Many of the published ones are only upper bounds, and one is disputed. On the old cases, which are no test of the changes, it grew the metal in 19 of the 24 that did (RPBE in 4, and rev-vdW-DF2 in 2 if every adsorbate crowds every other), and wrongly in 3 of the 11 that didn't. It was off by 78 K (16%; +58 K) in 18 lowest reported temperatures of growth, against 47 K for guessing, and by 267 K (50%; +255 K) in 8 of decomposition, or 126 K (24%; +37 K) with graphite, against 86 K. Temperatures outside 50 to 650 °C count as those ends, and without graphite 9 of the 15 precursors didn't decompose below 650 °C. Most of the processes that grew the metal burn the ligands of Ru, Rh or Ir, and none confirms the model's growth from a chloride, or of a silicide or an aluminide. The model also missed our pass mark on published processes for Co, Cu, Ni, Pt, W and four nitrides, with no silicide or aluminide among them. They were listed beforehand, but the model was then changed after runs on closely related cycles, and a few weren't calculated. In rev-vdW-DF2 it grew the metal in 13 of 15 that did (7 if every adsorbate crowds every other, and 4 in RPBE), though two of those were only a Cu precursor's own decomposition. The count stayed at 13 until more of nitrogen's steps were added, which made it 14, but that came after these results had been seen, so the gain is no test. It grew the metal in just 2 of 12 more that had been set aside as poorer tests. It grew a conducting nitride in 2 of 10 that did, and only from 450 °C. Of 28 that gave an oxide, another nitride or nothing, it wrongly grew the conductor in 11 (4 with that crowding), and nothing in 14. With O₂ or O₃ as the only co-reactant, all 12 processes of Co, Cu, Ni and W really gave oxides, but it gave the metal in 7. It was off by a mean 122 K (23% of the absolute temperature; +89 K with its sign) in 11 lowest reported temperatures of growth, most of all on the nitrides, against 79 K for guessing their median. In 11 temperatures of decomposition, many only bounds and none on Cu or Ni, it was off by 264 K (51%; +264 K), or 135 K (26%; +84 K) with graphite, against 66 K. Those figures count as 650 °C the 2 that didn't grow below that, and the 7 that didn't decompose (1 with graphite)."], "members": [{"member": "CoSi(100)", "note": "Any metal from the precursor by itself grows at this compound face's rates, though it would soon cover the face, so such growth may be false. The precursor's carbon has no sink in the model's main runs, so any that stays shuts the face, and limits the growth by assumption. A lack of deposition by the precursor alone, or a window's upper end, is therefore no sign that it's stable. In the other limit, if its carbon can also become graphite with no barrier, which may be too easy, the precursor alone first goes on depositing at 200 °C in rev-vdW-DF2. Only bare C atoms and chains become graphite, so any other fragments can jam the face, and delay that by over 100 K. Growth counts as self-limited at 250 to 575 °C in RPBE, though it's unlimited at a lower temperature. Only thresholds tell the two apart, so it may still rise in step with the dose. Growth counts as self-limited at 325 to 400 °C in rev-vdW-DF2; 400 to 450 °C in optB88-vdW, but may not be saturated, since at up to 100 K less the deposit rises steeply with a longer dose. At 150 °C in optB88-vdW the cycles don't settle, but swing, and their mean is given. Such swings need the model's uniform layer, and may not be real. In rev-vdW-DF2 at 225 to 400 °C a dose converts or removes nearly all of the main solid in the one layer within reach, so with a deeper reach it might go on. Near or below the simulated amounts of N* and O*, DFT's layers rebuild the face or react, so their saturation is unsure, and a real face may go on reacting.", "rev-vdW-DF2": 0.0, "r²SCAN+rVV10": 0.0, "optB88-vdW": 0.0, "RPBE": 0.0}, {"member": "CoSi₂(110)", "note": "The precursor's carbon has no sink in the model's main runs, so any that stays shuts the face, and limits the growth by assumption. A lack of deposition by the precursor alone, or a window's upper end, is therefore no sign that it's stable. In the other limit, if its carbon can also become graphite with no barrier, which may be too easy, the precursor alone still stops up to 650 °C in rev-vdW-DF2. Other residues, or fragments that don't reach bare C, can still shut the face, so that is no sign of stability either. Near or below the simulated amounts of N* and O*, DFT's layers rebuild the face or react, so their saturation is unsure, and a real face may go on reacting.", "rev-vdW-DF2": 0.0, "r²SCAN+rVV10": 0.0, "optB88-vdW": 0.0, "RPBE": 0.0}, {"member": "CoSi₂(111)", "note": "The precursor's carbon has no sink in the model's main runs, so any that stays shuts the face, and limits the growth by assumption. A lack of deposition by the precursor alone, or a window's upper end, is therefore no sign that it's stable. In the other limit, if its carbon can also become graphite with no barrier, which may be too easy, the precursor alone still stops up to 650 °C in rev-vdW-DF2. Other residues, or fragments that don't reach bare C, can still shut the face, so that is no sign of stability either. Near or below the simulated amounts of O*, DFT's layers rebuild the face or react, so their saturation is unsure, and a real face may go on reacting.", "rev-vdW-DF2": 0.0, "r²SCAN+rVV10": 0.0, "optB88-vdW": 0.0, "RPBE": 0.0}], "agreement": {"margin": 25.0, "all methods but RPBE": {"on_each_member's_sign": {"agree": 0, "disagree": 0, "too_close_to_tell": 3}, "on_each_pair's_order": {"agree": 0, "disagree": 0, "too_close_to_tell": 3}}, "all methods": {"on_each_member's_sign": {"agree": 0, "disagree": 0, "too_close_to_tell": 3}, "on_each_pair's_order": {"agree": 0, "disagree": 0, "too_close_to_tell": 3}}, "r²SCAN+rVV10 against rev-vdW-DF2": {"on_each_member's_sign": {"agree": 0, "disagree": 0, "too_close_to_tell": 3}, "on_each_pair's_order": {"agree": 0, "disagree": 0, "too_close_to_tell": 3}, "mean_difference": 0.0, "mean_absolute_difference_as_percent_of_the_mean_size": null, "mean_absolute_difference_in_changes_between_members_as_percent_of_their_mean_size": null}, "optB88-vdW against rev-vdW-DF2": {"on_each_member's_sign": {"agree": 0, "disagree": 0, "too_close_to_tell": 3}, "on_each_pair's_order": {"agree": 0, "disagree": 0, "too_close_to_tell": 3}, "mean_difference": 0.0, "mean_absolute_difference_as_percent_of_the_mean_size": null, "mean_absolute_difference_in_changes_between_members_as_percent_of_their_mean_size": null}, "RPBE against rev-vdW-DF2": {"on_each_member's_sign": {"agree": 0, "disagree": 0, "too_close_to_tell": 3}, "on_each_pair's_order": {"agree": 0, "disagree": 0, "too_close_to_tell": 3}, "mean_difference": 0.0, "mean_absolute_difference_as_percent_of_the_mean_size": null, "mean_absolute_difference_in_changes_between_members_as_percent_of_their_mean_size": null}}}]}